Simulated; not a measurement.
{"reaction": "WOF4 + SiH3N(CH3)2 → W(N(CH3)2)(SiH3O)F4", "what": "Addition in the gas: the Si–N(CH3)2 bond of SiH3N(CH3)2 adds across W=O, with N(CH3)2 going to W.", "about": "One reaction of two uncharged molecules in the gas. The first is a precursor for atomic layer or chemical vapour deposition, a fragment of one or the product of its earlier exchanges, and the other a co-reactant, etchant, by-product or radical that it may meet. Such reactions run where doses overlap, and are only analogues of those on a surface. The reaction was listed by rule, so the same pair may react faster in another way, and its molecules may never have been made. Each is taken as a monomer, though some, such as BH3 and many of Al's, dimerise. Formulas show which atoms are joined, and no multiple bonds.", "method": {"program": "PySCF 2.15.1, in Gaussian basis sets with density fitting. Elements beyond Kr have scalar-relativistic core potentials, and lighter ones no relativity.", "search": "The learned potential OrbMol-v2 searched each molecule's shapes, conformers and spins. It sought the path from random guesses with the bonds half made, and by drawing the free molecules together, and followed each saddle down on both sides. Isomers of one complex are taken to interconvert freely.", "structures": "The lowest few forms of each molecule and the lowest path's saddles were relaxed in ωB97X-D3(BJ), in def2-TZVP with def2-SVP on C and H. So were that path's intermediates, and the reactants' complex and the deepest one where the potential binds them by over 34 kJ/mol, in one whole spin. That functional also gave the harmonic vibrations (by finite differences), the dipoles, the Mayer bond orders and the Hirshfeld charges, whose free atoms are spherical, spin-restricted Hartree–Fock ones. A structure that is marked as repeated is ωB97X-V's instead, as are its vibrations.", "energies": "Single points on those structures in def2-TZVPD, with no counterpoise correction. ωB97M-V is the main method, and each molecule has the spin that is lowest in it. Open shells are unrestricted, and so is a singlet saddle, pair's complex or molecule with a partly filled d shell, where ωB97X-D3(BJ) finds that lower. Those states were tested for stability only in that functional, from which the others start. The d⁰ molecules of Cr, Ru and Os were tested too, unless a doubt says otherwise, but are taken as open shells only where all four functionals prefer that by 8 kJ/mol or more, since exact exchange favours it. Other singlet molecules are restricted and untested. r²SCAN has no exact exchange, and usually puts barriers too low. Spin–orbit coupling is left out, but for the levels of free O, OH and halogen atoms, which are from separate first-order PBE0 runs in our DFT code.", "thermal_terms": "Ideal gases at 1 bar, of rigid rotors with unscaled harmonic vibrations, each in one conformer. The entropy of modes under about 100 cm⁻¹ is damped by Grimme's formula. All the methods share these terms.", "rates": "Transition-state theory from the free reactants over each saddle, with Eckart's tunnelling. That is in series with their meeting, as hard spheres 5 Å across, and with the products' parting, by detailed balance with such a meeting (or for a single product, with its falling apart at kT/h). They're forward rates, in the limit of high pressure, with any complex in a steady state. An error of 10 kJ/mol changes one eightfold at 300 °C. The shared entropies' error can be tenfold too, and isn't in the spread."}, "known_errors": ["Against measurements on small molecules, ωB97M-V missed three of our five marks. Its reaction enthalpies are off by 7 kJ/mol on average (8%) in 27 cases with no transition metal, which passed, and by 20 (24%) in 14 with one, which missed. Its 16 rates of abstraction are off threefold on average, which passed. Its 12 other rates are off twentyfold, and their changes between like cases by 106%, which missed. The worst are its only two of transition metals: Ti(NMe2)4 with NH3 is ten million times too slow, for no known reason, and Fe(CO)4 with H2, which changes spin, 20,000 times too fast. Its 20 activation energies are off by 7 kJ/mol (42%), which missed. In that order CCSD(T), which lacks that Ti case, is off by 6%, 16%, elevenfold, eightfold and 21%. Four more cases have no calculated rate. Nearly all the rates are of silanes and germanes, and none is of Mo, W, Ru, Rh or Ir, nor of an exchange between centres, a silylation, an addition to an oxo or a transfer of O.", "In 47 random cases with a rate, most of them small, a separate search from other random starts gave one over ten times higher in 1 (2%), by 300,000 times, and over ten times lower in 2.", "DFT refines only the potential's lowest saddle for a stage, unless that fails. "], "molecules": {"WOF4": {"spin": "singlet", "charges_e": ["W +1.01"], "dipole_D": 0.39, "symmetry_number": 4}, "SiH3N(CH3)2": {"spin": "singlet", "reacting_bonds": ["Si–N 1.72 Å, order 1.11"], "charges_e": ["Si +0.34"], "dipole_D": 1.06, "symmetry_number": 1}, "W(N(CH3)2)(SiH3O)F4": {"repeated": "So it was repeated in ωB97X-V, which gave any structure and vibrations here. ", "spin": "singlet", "reacting_bonds": ["W–N 1.92 Å, order 1.30", "Si–O 1.67 Å, order 0.97"], "charges_e": ["W +0.88", "Si +0.42"], "dipole_D": 5.37, "symmetry_number": 1}}, "the_parted_bond_in_the_product": "Si–N 4.37 Å, order 0.00", "reaction_enthalpy_at_298_K_kJ_mol": {"ωB97M-V": -75.8, "PW6B95-D3(BJ)": -84.5, "PBE0-D3(BJ)": -78.9, "r²SCAN-D4": -90.5, "range": "14.7 kJ/mol, 18% of their mean size", "signs": "agree"}, "of_which_zero_point_kJ_mol": 2.3, "reaction_entropy_at_298_K_J_mol_K": -145.0, "ωB97M-V_reaction_free_energy_at_1_bar_kJ_mol": {"100 °C": -20.2, "200 °C": -3.8, "300 °C": 12.7, "400 °C": 29.2}, "paths": [{"whole_spin": "singlet", "tries": 128, "path": "The lowest found. A lower one may exist.", "stages": [{"saddle_between": "the reactants' complex and the product, by descents on the potential, whose saddle is like this one", "imaginary_mode_cm-1": "123i", "enthalpy_over_the_free_reactants_at_298_K_kJ_mol": {"ωB97M-V": 14.5, "PW6B95-D3(BJ)": 14.6, "PBE0-D3(BJ)": 18.8, "r²SCAN-D4": 9.0, "range": "9.8 kJ/mol, 69% of their mean size", "signs": "agree"}, "of_which_zero_point_kJ_mol": 8.9, "entropy_at_298_K_J_mol_K": -199.9, "parting": ["Si–N 2.03 Å, order 0.56"], "forming": ["W–N 2.13 Å, order 0.69", "Si–O 1.85 Å, order 0.64"], "charge_on_the_first_reactants_atoms_e": -0.05, "structure_Å": "W 0.00 0.00 0.00; F -0.48 0.20 1.77; F -1.16 -1.45 -0.14; F 0.60 -0.45 -1.69; F 1.55 -0.81 0.66; O -0.98 1.38 -0.54; C 1.45 2.32 1.22; H 1.98 1.66 1.92; H 0.46 2.56 1.64; H 2.01 3.26 1.11; N 1.32 1.68 -0.11; C 2.65 1.49 -0.69; H 3.30 0.92 -0.02; H 3.10 2.48 -0.88; H 2.57 0.96 -1.65; Si 0.03 2.75 -1.26; H 0.78 2.34 -2.48; H -1.25 3.30 -1.83; H 0.54 3.98 -0.58"}], "lowest_complexes_found": [{"what": "the reactants' complex", "enthalpy_over_the_free_reactants_at_298_K_kJ_mol": {"signs": "agree"}, "entropy_at_298_K_J_mol_K": -192.4, "parting": ["Si–N 1.81 Å, order 0.86"], "forming": ["W–N 2.27 Å, order 0.48", "Si–O 2.72 Å, order 0.07"], "charge_on_the_first_reactants_atoms_e": -0.25}]}], "rates": {"°C": [100, 200, 300, 400], "log10_rate_constant_cm3_per_molecule_and_s": {"ωB97M-V": [-18.9, -18.3, -17.9, -17.6], "PW6B95-D3(BJ)": [-18.9, -18.3, -17.9, -17.6], "PBE0-D3(BJ)": [-19.5, -18.8, -18.3, -17.9], "r²SCAN-D4": [-18.1, -17.7, -17.4, -17.1], "range": [1.4, 1.1, 0.9, 0.8]}, "ωB97M-V_log10_chance_per_collision": [-9.4, -8.8, -8.4, -8.2], "ωB97M-V_limited_at_300_°C_by": "a saddle", "ωB97M-V_tunnelling_factor_at_the_highest_saddle": [1.0, 1.0, 1.0, 1.0]}, "doubts": ["A single product has to lose its energy in collisions, so at a reactor's low pressure the rate can be far lower, or the product may fall apart in another way."], "run_times": ["search over shapes, conformers and spins, with the learned potential OrbMol-v2, 3 runs (6 to 19 atoms): 18 to 127 s each on 4 vCPUs (AMD EPYC).", "ωB97X-D3(BJ) relaxations and vibrations, and single points in four functionals, in PySCF (6 atoms): 185 s on 8 vCPUs (AMD EPYC).", "ωB97X-D3(BJ) relaxations and vibrations, and single points in four functionals, in PySCF (13 atoms): 245 s on 4 vCPUs (AMD EPYC).", "ωB97X-D3(BJ) relaxations and vibrations, and single points in four functionals, in PySCF (19 atoms): 3,414 s on 16 vCPUs (AMD EPYC).", "search for a reaction's path, with the learned potential OrbMol-v2, 2 runs (19 atoms): 484 to 661 s each on 16 vCPUs (AMD EPYC).", "ωB97X-D3(BJ) saddle search and vibrations, and single points in four functionals, in PySCF (19 atoms): 1,440 s on 16 vCPUs (AMD EPYC).", "ωB97X-D3(BJ) relaxation of a complex, its vibrations, and single points in four functionals, in PySCF (19 atoms): 1,437 s on 16 vCPUs (AMD EPYC).", "ωB97X-V relaxations and vibrations, and single points in four functionals, in PySCF (19 atoms): 1,935 s on 32 vCPUs (AMD EPYC)."]}